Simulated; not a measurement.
{"capacitor": "A film of polar (Pca2₁) Hf₀.₅Zr₀.₅O₂ (111), 6 cation planes thick, at the polar bulk's lattice, between Ru(0001) electrodes, polarised upwards, with one O vacancy in the outermost layer at the top face", "model": "It's a periodic stack at 0 K, which starts as one domain with abrupt, coherent interfaces, though the search may move their outermost anions. One slab of the electrode joins the film's top to the next image's bottom, which shorts the capacitor. The cell's area is 45.3 Å², each plane has 4 of the film's cations, and the electrodes are strained onto it. The alloy is one ordered arrangement, with the same composition in every layer, so its gap can differ from a random alloy's. Unless a change is named, the film starts stoichiometric, with each face ending in a whole plane of O, one for each outermost cation. Its polar axis is at about 55° to its normal. Polarisation is counted from the cubic fluorite's, with every O kept between its two planes of cations.", "method": "Plane-wave PAW DFT in VASP 6.6.1 at 520 eV, with 4 irreducible k-points, Gaussian smearing of 0.15 eV and no spin. For each face the learned potential PET-MAD proposed structures, from a basin-hopping search of the registry and the outermost atoms' places, at one orientation of the electrode. Where it found several low ones, they were ranked by three DFT steps each, in a film of 4 cation planes whose middle was held as in the bulk. The whole stack's atoms and its third cell vector were then relaxed in r²SCAN+rVV10, with PET-MAD proposing the steps. Every other method is a single point on that structure. In that relaxed stack PET-MAD tried 8 anions to take. After three DFT steps its best starts had 0.00 eV, 0.00 eV, 1.94 eV (from the unrelaxed site), 0.00 eV and 0.14 eV over the one that was relaxed in r²SCAN+rVV10, as a neutral cell. The defect repeats every 45 Å² (2.2×10¹⁴ cm⁻²), with its nearest image 7.1 Å away. A defect can trade electrons with the electrodes, and a charged one is then a sheet of charge, which can cost more than a dilute one would. The O goes to O₂ at 0 K, with no zero-point energy or correction of the molecule's binding. Where atoms took each other's sites, the defect is given where it ended. The emptied site is carried with the cation planes beside it. The bands' shifts are those of the electrostatic potential at the cations. A barrier is the distance from the Fermi level to the film's band edge, extrapolated to its outermost cations along the straight line of the electrostatic potential at its middle's atoms, whose slope is the field. In a polar (001) fluorite that line is fitted with a tail from each face, which falls to 31% a plane, so its field is the one that the middle would have without the faces' distortions. r²SCAN+rVV10's edges are those of a crystal that repeats the film's middle, on a Γ-centred mesh and without spin–orbit coupling. A layer's offset is null where it lacks a fifth or more of the bulk's anions. The outermost layer has the O on both sides of the outermost cations.", "known_errors": "These energies have no measured values to be checked against. Faces of nearly the same energy can have very different barriers, and the search can miss a lower one. Between HfO₂, Hf₀.₅Zr₀.₅O₂ and ZrO₂ on one electrode, beyond the usual shift between those films, 30% of the barriers differed by over 0.25 eV (14% of their mean), and the worst by 2.5 eV, which can reverse the change on switching. So such a difference may come from the face that was found, and not from the film or electrode.", "numerical_checks": "The relaxation took 4 DFT points, and left a largest force of 0.026 eV/Å. A single point with spin ended with no moment over 0.05 µB.", "the_film's_bulk": {"lattice": "stress-free", "atoms_in_its_cell": 12, "that_cell's_r²SCAN+rVV10_edges_A": [5.245, 5.035, 5.057], "angles_deg": [90.0, 90.0, 90.0], "gaps_eV": {"r²SCAN+rVV10": 4.59, "PBEsol": 4.03, "LDA": 3.97, "RPBE": 4.14, "TASK": 5.33, "HSE06": 5.75}, "the_polar_phase's_r²SCAN+rVV10_polarisation_across_the_film_uC_per_cm2": 31.9, "its_PBEsol_optical_permittivity": 5.31}, "the_electrodes": {"crystal": "hcp Ru", "face": "Ru(0001)", "r²SCAN+rVV10_bulk_a_b_c_A": [2.699, 2.699, 4.255], "principal_strains_to_fit_the_film_percent": [2.6, -0.1], "atomic_planes": 6, "atoms_in_its_first_plane": {"Ru": 7}}, "energy_to_make_it_eV": {"r²SCAN+rVV10": 4.13, "PBEsol": 3.78, "LDA": 4.21, "RPBE": 3.32, "the_methods_agree_in_sign": "yes", "PBEsol_on_a_finer_k-mesh": 3.77}, "without_the_defect": {"outcome": "It stays polar, with 109% of the bulk's polarisation across its middle.", "r²SCAN+rVV10_barriers_at_the_bottom_and_top_eV": {"for_electrons": [1.82, 2.02], "for_holes": [2.77, 2.56]}, "r²SCAN+rVV10_upward_field_MV_per_cm": 1.4}, "r²SCAN+rVV10_surroundings": {"the_emptied_site": {"height_above_the_bottom_cation_plane_A": 15.5, "its_nearest_atoms_before_A": "Hf 2.06; Zr 2.06; Ru 2.06; O 2.56; O 2.66; O 2.68; Zr 2.69; O 2.80", "and_after_A": "Ru 1.91; Hf 2.04; Zr 2.11; O 2.21; O 2.62; O 2.70; Zr 2.72; O 2.79"}, "electrons_that_the_electrode's_own_atoms_gain_at_the_bottom_and_top_by_Bader": [0.03, 0.79], "cation_planes_from_the_bottom": {"height_A": [0.0, 2.97, 5.92, 8.87, 11.82, 14.76], "cations'_offset_above_their_layer's_anions_A": [0.15, 0.18, 0.17, 0.17, 0.17, 0.22], "that_offset_in_the_bulk_A": [0.17, 0.17, 0.17, 0.17, 0.17, 0.17], "states_at_the_Fermi_level_per_eV_and_cation": [0.096, 0.0056, 0.00028, 0.0004, 0.0082, 0.17], "cations'_mean_Bader_charge_e": [2.57, 2.67, 2.67, 2.67, 2.67, 2.43], "that_offset_without_the_defect_A": [0.16, 0.19, 0.18, 0.18, 0.18, 0.23], "the_defect's_shift_of_the_bands_against_the_Fermi_level_eV": [-0.02, -0.05, -0.08, -0.1, -0.11, -0.02]}}, "r²SCAN+rVV10_structure": {"formula": "O47Hf12Zr12Ru42", "cell_A": [[-3.486, 6.227, 0.0], [-7.27, 0.0, 0.0], [1.389, 1.38, 30.739]], "only_these_atoms_are_printed": "those within 4.5 Å of the defect", "the_emptied_site_x_y_z_A": [-2.98, 1.72, 15.5], "atoms_x_y_z_A": "O -5.16 1.32 11.63; Hf -3.22 2.15 11.66; O -1.45 1.35 12.68; O -10.17 5.29 12.78; O -3.71 2.58 13.59; O -7.67 6.06 13.82; O -6.59 2.20 13.91; O -5.04 5.52 14.13; O -8.65 3.50 14.44; Hf -6.78 4.31 14.62; Zr -3.25 4.32 14.75; Zr -1.04 1.31 14.77; Hf -4.90 1.37 14.89; O -6.58 0.17 15.29; O -5.08 3.42 15.45; Ru -3.38 1.35 17.33; Ru -6.16 0.40 17.38; Ru -7.55 4.93 17.41; Ru -8.17 2.29 17.42; Ru -5.46 3.20 17.45; Ru -4.95 5.83 17.46; Ru -2.85 4.03 17.51; Ru -5.02 1.64 19.44; Ru -6.49 6.10 19.48; Ru -2.41 2.53 19.53"}, "run_times": ["r²SCAN+rVV10 relaxation of the film's bulk crystal in VASP (12 atoms): 830 s on 32 vCPUs (AMD EPYC).", "r²SCAN+rVV10, PBEsol, LDA, RPBE, TASK band edges of the film's bulk crystal in VASP (12 atoms): 117 s on 32 vCPUs (AMD EPYC).", "HSE06 band edges of the film's bulk crystal in VASP (12 atoms): 3,415 s on 32 vCPUs (AMD EPYC).", "r²SCAN+rVV10 Berry phases and PBEsol optical permittivity of the film's bulk crystal in VASP (12 atoms): 938 s on 32 vCPUs (AMD EPYC).", "r²SCAN+rVV10 relaxation of an electrode's bulk crystal in VASP (2 atoms): 217 s on 16 vCPUs (AMD EPYC).", "r²SCAN+rVV10 relaxation and single points of a molecule in VASP (2 atoms): 313 s on 16 vCPUs (AMD EPYC).", "search for an interface's structure with the learned potential PET-MAD, 2 runs (78 atoms): 348 to 415 s each on 32 vCPUs (AMD EPYC).", "first relaxation of a capacitor with the learned potential PET-MAD, 5 runs (90 to 114 atoms): 17 to 27 s each on 8 vCPUs (AMD EPYC, Intel Xeon).", "r²SCAN+rVV10 relaxation of a capacitor in VASP, with steps from PET-MAD, 10 runs (90 to 114 atoms): 1,007 to 3,447 s each on 32 vCPUs (AMD EPYC, Intel Xeon).", "search for a defect's site with the learned potential PET-MAD, 3 runs (114 atoms): 78 to 112 s each on 32 vCPUs (AMD EPYC, Intel Xeon).", "r²SCAN+rVV10 single point of a capacitor in VASP, with Bader charges by critic2, 2 runs (113 to 114 atoms): 701 to 886 s each on 32 vCPUs (Intel Xeon).", "PBEsol, LDA, RPBE single points of a capacitor in VASP, 2 runs (113 to 114 atoms): 815 to 819 s each on 32 vCPUs (AMD EPYC).", "PBEsol single point of a capacitor in VASP, 2 runs (113 to 114 atoms): 1,009 to 1,480 s each on 32 vCPUs (AMD EPYC).", "r²SCAN+rVV10 single point of a capacitor with spin in VASP, 2 runs (113 to 114 atoms): 1,820 to 2,570 s each on 32 vCPUs (Intel Xeon).", "TASK single point of a capacitor in VASP (114 atoms): 727 s on 32 vCPUs (Intel Xeon).", "r²SCAN+rVV10 band edges and Berry phase of a crystal that repeats the film's middle in VASP (12 atoms): 73 s on 32 vCPUs (AMD EPYC)."]}